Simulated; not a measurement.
{"formula": "Pt3Bi5Te", "space_group": "P2/m", "property": "orbital make-up of the electronic states", "method": {"name": "r²SCAN+rVV10, with Löwdin's projections of the states", "program": "our DFT code", "known_error": "In our tests on 61 crystals, our DFT code and VASP agreed within 0.05 eV on a centre and 1 point on a share nine times in ten, but another choice of orbitals often changes a share by 10 to 60% of itself, and typically moves a centre by 0.1 eV, or by 0.3 for an early metal's d and 0.7 for a metal's p."}, "notes": ["Our DFT code projects the states on free atoms' orbitals, made orthogonal by Löwdin's method, and our own script averages over energy, so counts and shares are approximate.", "A shell's centre is the mean energy of the middle 80% of its filled states, over all its element's atoms, and its marks are the means around their 10% and 90% points. Its count includes its share of the bonds, so a formally empty shell has one too.", "Energies are from the Fermi level, and states are counted down to −12 eV, or −17 for Bi 6s, Bi 6p, Te 5s and Te 5p. A shell may have gaps between its marks, so its centre is a mean and needn't be a level. Weight in a distant band can pull a mark far out, and the centre too.", "Densities of states are of both spins, and are converged to about 5%, except beside narrow peaks and in dips. Those at the Fermi level are averaged over about 0.1 eV, so beside a steep edge they take in its tail.", "The rest of the states lies in shells that aren't named, such as most elements' outer s, or in no orbital, as between the atoms. Most metals' empty p shells aren't projected on, so their neighbours' counts and shares take in part of that weight.", "These states are calculated without spin–orbit coupling, which would split Bi 6p, Pt 5d and Te 5p."], "structure": {"cell": {"a": 6.72, "b": 4.202, "c": 16.76, "beta": 90.87}, "sites": [["Pt", "1a", 0, 0, 0], ["Pt", "1h", 0.5, 0.5, 0.5], ["Pt", "2m", 0.0023, 0, 0.6712], ["Pt", "2n", 0.491, 0.5, 0.8305], ["Bi", "2m", 0.3607, 0, 0.5913], ["Bi", "2m", 0.3639, 0, 0.9272], ["Bi", "2m", 0.3701, 0, 0.2619], ["Bi", "2n", 0.1319, 0.5, 0.4251], ["Bi", "2n", 0.1414, 0.5, 0.0942], ["Te", "2n", 0.1293, 0.5, 0.7615]], "relaxed_in": "r²SCAN+rVV10", "starting_structure": "a guess, made by putting other elements into another crystal's structure, and relaxing or resizing it with learned potentials"}, "values": {"filled_shells": {"Pt 5d": {"electrons_per_atom": 9.0, "centre_eV": -3.77, "lower_mark_eV": -5.3, "upper_mark_eV": -2.3}, "Bi 6s": {"electrons_per_atom": 1.8, "centre_eV": -11.19, "lower_mark_eV": -12.7, "upper_mark_eV": -6.0}, "Bi 6p": {"electrons_per_atom": 3.1, "centre_eV": -3.29, "lower_mark_eV": -6.6, "upper_mark_eV": -0.8}, "Te 5s": {"electrons_per_atom": 1.8, "centre_eV": -12.17, "lower_mark_eV": -13.3, "upper_mark_eV": -6.7}, "Te 5p": {"electrons_per_atom": 4.1, "centre_eV": -4.01, "lower_mark_eV": -6.3, "upper_mark_eV": -1.2}}, "states_at_the_fermi_level_per_eV_per_atom": 0.39, "mean_states_per_eV_per_atom_in_ranges_from_the_fermi_level": {"−1.5 to 0 eV": 0.42, "−0.3 to 0 eV": 0.38, "0 to 0.3 eV": 0.38, "0 to 1.5 eV": 0.41}, "shares_at_the_fermi_level_percent": {"Bi 6p": 51, "Pt 5d": 25, "Te 5p": 9, "Bi 6s": 8, "Te 5s": 1, "the rest": 5}, "states_at_the_fermi_level_per_eV_per_atom_of_its_element": {"Pt 5d": 0.3, "Bi 6s": 0.059, "Bi 6p": 0.36, "Te 5s": 0.039, "Te 5p": 0.33}}, "ground_state": {"method": "r²SCAN+rVV10", "program": "our DFT code", "energy_above_hull_meV_per_atom": 5, "magnetic_order": "none"}, "notes_on_the_results": {"notes": ["Within 1.5 eV of the Fermi level the density of states, per eV and atom and averaged over about 0.1 eV, is highest (0.59) at the lower end of that range. Within 1.5 eV of the Fermi level it is lowest (0.33) at −0.30 eV."]}, "run_times": {"this_property": ["Our DFT code, r²SCAN+rVV10 single point with density of states (18 atoms, 162 k-points, 640-point k-mesh for the density of states): 3.6 min on 16 vCPUs (Intel Xeon)."]}}